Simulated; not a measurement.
{"material": "P-6m2 WC(10-10) on Amm2 BaTiO₃(100)", "family": "metals on semiconductors and insulators", "design": {"substrate": "BaTiO3 Amm2", "film": "WC", "fit": 1}, "method": "One abrupt interface between two stoichiometric slabs in vacuum, at 0 K, with the film strained to the substrate. Indices are on the axes of each space group's standard setting. Each crystal was relaxed beforehand in r²SCAN+rVV10 in VASP. The learned potential PET-MAD ranked its faces and endings, and with D3 chose the arrangement, and but for magnetic metals and some other magnets set the film's thinning and inner displacements and each slab's far face, which DFT holds as they are. r²SCAN+rVV10 in our DFT code (PAW, 480 eV, dipole correction) relaxed up to 6 Å on each side of the interface, and the same atoms of each slab alone, for up to three pairs of endings. The values are those of the pair with the highest work of separation less the cost of its two cuts, which is the potential's less what the bare slabs gain in DFT. Band edges are those of the unstrained bulk crystals in HSE06, plus any spin–orbit shift from r²SCAN in VASP, lined up by the atoms' potentials in each slab's middle, and followed to the interface along any field there.", "check_against_measurements": {"summary": "The barriers were compared with published measurements on 249 pairs, whatever face was measured and with a pair's two barriers related by its measured gap, and were 0.45 eV off for electrons and 0.53 for holes (root mean square), with the largest misses on wide gaps. Their differences between two substrates under one metal beat predicting none, though for electrons only narrowly without the gaps of over 5 eV, but those between two metals on one substrate didn't: they were 0.44 eV off against 0.38, though 70% of those measured at 0.2 eV or more had the right sign. The works were compared with those of 62 pairs, mostly from liquid drops on ceramics or glass and then raised by 28% (the median by which the solid metals' calculated surface energies exceed their liquids' measured surface tensions), and were 0.76 J/m² too high on average, most of all on nitrides, SiC and diamond, and their differences were worse than predicting none (1.04 against 0.54 J/m²). The dipole is unchecked. Where two metals' barriers were calculated to differ by 0.65 eV or more, the measured difference was typically a third of that, so a ranking of metals is the calculation's, and may not hold in real contacts. The 25 electron barriers that were calculated at 0.6 eV or less, with 1.5 eV or more for holes, were 0.5 eV too low on average. About a fifth of the library was added after this comparison: most of its magnets, ordered alloys and semimetals, every crystal of over 24 atoms, and those with Pr, Nd or a noble gas. Eleven electron barriers with those metals, seven of them Cr's, were then 0.77 eV off, or 0.43 without Cr on BN, which was 2.2 eV too low. Three more were stopped unfinished.", "properties": {"electron barrier": {"bar": "missed, with an error in a change of substrate of 0.63 eV, against a bar of 0.40 and 1.31 for predicting no change", "least_change_taken_as_resolved": "0.65 eV"}, "hole barrier": {"bar": "missed, with an error in a change of substrate of 0.80 eV, against a bar of 0.40 and 1.71 for predicting no change", "least_change_taken_as_resolved": "0.8 eV"}}, "failed": {"a barrier's change between two metals on one substrate": "an error of 0.44 eV, against a bar of 0.40 and 0.38 for predicting no change", "work of separation": "an error in a change of 1.04 J/m², against a bar of 0.45 and 0.54 for predicting no change"}}, "known_limit": "Against measurements of liquid metals on crystals with a gap, this method's works of separation did worse than predicting no change. They are those of ideal, clean faces, and can be many times the measured ones, above all on diamond, SiC and nitrides.", "warnings": ["Nothing tests how far the two crystals would react in time, or whether this interface could be grown. Other faces, endings or oxygen contents can give very different values."], "substrate": {"formula": "BaTiO3", "space_group": "Amm2", "lattice_lengths_A": [3.972, 5.668, 5.683], "face": "(100)", "cells_in_the_ending": 1, "outer_planes_before_relaxing": "TiO₂, BaO at 2.0 Å", "on_the_relaxed_bare_face": "each element's outermost atom lies at a depth of 0.0 Å for O, 0.1 Å for Ti and 1.9 Å for Ba", "hse06_gap_eV": 3.52, "r2scan_rvv10_gap_without_spin_orbit_coupling_eV": 2.44, "spin_orbit_coupling_included": true, "bare_ionisation_energy_eV": 7.5, "bare_electron_affinity_eV": 3.99}, "film": {"formula": "WC", "space_group": "P-6m2", "lattice_lengths_A": [2.905, 2.905, 2.833], "face": "(10-10)", "cells_in_the_ending": 1, "outer_planes_before_relaxing": "C, W at 0.8 Å, C at 2.5 Å", "on_the_relaxed_bare_face": "each element's outermost atom lies at a depth of 0.0 Å for C and 0.6 Å for W", "note": "The lattice lengths are the unstrained crystal's, and the bare levels the strained film's.", "bare_work_function_eV": 5.54}, "fit": "2 cells of WC(10-10) on 1 of BaTiO₃(100), with [1-21-3] along [011], in 16.1 Å² and 45 atoms; the film is strained by +0.1% and −2.2% in the plane and +0.7% along its normal", "values": {"electron_barrier_eV": 1.35, "hole_barrier_eV": 2.16, "work_of_separation_J_per_m2": 1.49, "shortest_distance_across_A": 2.07, "interface_dipole_eV": 0.2}, "standard_errors": {}, "definitions": {"electron_barrier_eV": "The substrate's conduction edge less the Fermi level.", "hole_barrier_eV": "The Fermi level less the substrate's valence edge.", "work_of_separation_J_per_m2": "The energy to part the interface into two relaxed slabs, with the film still strained.", "shortest_distance_across_A": "The shortest distance between an atom of the substrate and one of the film.", "interface_dipole_eV": "How far joining raises the film's levels against the substrate's, from where a common vacuum level puts them."}, "search": ["the learned potential PET-MAD, with D3's dispersion, relaxed 32 placings of 2 pairs of endings, and has a work of separation of 1.26 J/m² for this one", "BaTiO₃ ends, before relaxing and in one cell of its face, in TiO₂, BaO at 2.0 Å", "WC ends, before relaxing and in one cell of its face, in C, W at 0.8 Å, C at 2.5 Å"], "other_endings": ["in the same DFT with BaTiO₃ ending in BaO, TiO₂ at 2.0 Å, which ranks 0.81 J/m² behind: electron barrier 2.82 eV, hole barrier 0.69 eV, dipole +2.32 eV and work of separation 0.69 J/m², with a bare ionisation energy of 3.91 eV for BaTiO₃ and C–Ba nearest across (its joined cell's furthest atom, of C, moved 0.17 Å; less sure, for charge in r²SCAN's own bands)"], "bonding": "shortest distance across 2.07 Å (C–Ti, the film's atom first); contacts within 1.17 times their covalent radii and 0.7 Å of both atoms' shortest: C–Ti 6.2 per nm² at 2.07 Å, W–O 12.4 per nm² at 2.57 Å", "structure": {"cell_A": [[4.013, 0.0, 0.0], [0.011, 4.013, 0.0], [0.0, 0.0, 44.8]], "symbols": "Ba O Ti O O Ba O Ti O O Ba O Ti O O Ba O Ti O O Ba O Ti O O W C W C W C W C W C W C W C W C W C W C", "substrate_atoms": 25, "positions_from_the_learned_potential_A": [[0.02, 4.01, 7.19], [2.07, 2.06, 7.14], [1.98, 1.97, 9.03], [2.05, 0.07, 9.05], [0.07, 2.05, 9.05], [0.01, 0.0, 11.08], [2.07, 2.06, 11.08], [1.97, 1.97, 13.05], [2.06, 0.08, 13.05], [0.09, 2.06, 13.05], [0.01, 0.01, 15.03], [2.07, 2.06, 15.03], [1.97, 1.97, 17.02], [2.06, 0.08, 17.02], [0.09, 2.06, 17.02], [0.01, 0.01, 19.0], [2.07, 2.06, 19.0], [1.95, 1.95, 20.97], [2.06, 0.1, 20.99], [0.1, 2.06, 20.99], [4.01, 4.0, 23.02], [2.08, 2.08, 22.96], [1.91, 1.91, 24.91], [2.07, 0.09, 25.01], [0.09, 2.07, 25.01], [0.12, 2.13, 37.66], [0.11, 0.12, 36.91], [1.12, 3.13, 35.2], [3.13, 3.13, 34.34], [0.12, 2.13, 32.66], [0.12, 0.12, 31.81], [1.13, 3.13, 30.11], [3.13, 3.13, 29.29], [0.13, 2.12, 27.55], [0.12, 0.11, 27.08], [2.12, 0.12, 37.66], [2.12, 2.13, 36.91], [3.12, 1.12, 35.2], [1.12, 1.12, 34.34], [2.12, 0.12, 32.66], [2.13, 2.13, 31.81], [3.13, 1.12, 30.11], [1.12, 1.13, 29.29], [2.13, 0.12, 27.55], [2.13, 2.13, 26.96]], "relaxed_positions_A": [[0.02, 4.01, 7.19], [2.07, 2.06, 7.14], [1.98, 1.97, 9.03], [2.05, 0.07, 9.05], [0.07, 2.05, 9.05], [0.01, 0.0, 11.08], [2.07, 2.06, 11.08], [1.97, 1.97, 13.05], [2.06, 0.08, 13.05], [0.09, 2.06, 13.05], [0.01, 0.01, 15.03], [2.07, 2.06, 15.03], [1.97, 1.97, 17.02], [2.06, 0.08, 17.02], [0.09, 2.06, 17.02], [0.01, 0.01, 19.0], [2.07, 2.06, 19.0], [1.96, 1.95, 20.98], [2.06, 0.09, 20.99], [0.1, 2.06, 20.99], [4.02, 4.01, 23.01], [2.08, 2.08, 22.96], [1.93, 1.92, 24.92], [2.06, 0.09, 25.02], [0.09, 2.06, 25.02], [0.11, 2.12, 37.68], [0.11, 0.11, 36.93], [1.12, 3.12, 35.22], [3.13, 3.12, 34.36], [0.12, 2.12, 32.68], [0.11, 0.11, 31.83], [1.12, 3.12, 30.15], [3.12, 3.12, 29.31], [0.12, 2.12, 27.58], [0.11, 0.11, 27.07], [2.12, 0.11, 37.68], [2.12, 2.12, 36.93], [3.12, 1.12, 35.22], [1.12, 1.12, 34.36], [2.12, 0.11, 32.68], [2.12, 2.12, 31.83], [3.12, 1.12, 30.15], [1.12, 1.12, 29.31], [2.12, 0.12, 27.58], [2.13, 2.12, 26.97]], "largest_force_eV_per_A": 0.022}, "run_times": ["structure search with the learned potential PET-MAD and D3 (45 atoms): 179 s on 16 vCPUs (AMD EPYC).", "r²SCAN+rVV10 potentials and edges of a bulk crystal in our DFT code (5 atoms): 17 s on 16 vCPUs (Intel Xeon).", "HSE06 band edges of a bulk crystal in our DFT code (5 atoms): 19 s on 16 vCPUs (Intel Xeon).", "r²SCAN+rVV10 relaxation of a slab in our DFT code, 5 runs (20 to 45 atoms): 19 to 127 s each on 16 vCPUs (AMD EPYC, Intel Xeon).", "r²SCAN+rVV10 single point of a slab in our DFT code, 5 runs (20 to 45 atoms): 16 to 95 s each on 16 vCPUs (AMD EPYC)."]}